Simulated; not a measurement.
{"film": "amorphous Sn–Zn oxide (Sn:Zn = 2:1)", "defect": "an oxygen vacancy", "series": "Oxygen vacancies in amorphous Sn–Zn oxide (Sn:Zn = 2:1), from site to site", "method": "Plane-wave PAW DFT in our DFT code, at the one k-point (¼, ¼, ¼) and at the film's own fixed lattice. r²SCAN found the structures, with the middle of a smooth cutoff at 330 eV in the searches and then at 540 eV. HSE06, DD-PBE0 and HISS are single points at those structures, at 510 eV. DD-PBE0 has 1/ε∞ = 0.261 of exact exchange, by the film's calculated ε∞, and HISS is a double range-separated hybrid. An even number of electrons was relaxed without spin, and then tested for a lower magnetic state in r²SCAN, but in the hybrids only at saddles with a narrow gap. \"HSE06, relaxed\" is no single point, but has each structure converged again in HSE06. At each charge DFT relaxed starting structures about the site, and for a full shell that stayed there a learned potential proposed more. The lowest form at the site was taken, which needn't be the lowest in the cell. Where hops were searched, it then settled, step by step, into any lower minimum that it reaches with its electrons kept, either over less than 0.2 eV or, if that minimum is no hop away, by a way no higher than its lowest hop. Values are for the settled form unless they say otherwise. A vacancy lies at that O site of the perfect film which is left over when all O are matched to those by the least movement, so it can move while trapped electrons stay on some of the same metals. An ionised one often settles at another site, and its main level then includes that move. Annealing, which wasn't done, would let an ionised one find lower sites and the glass close up further about it, and so raise its levels. Where no other start held two electrons, some moved metals or an O by 1 to 3 Å to make room for them, and how fast such a form arises is unknown. A hop moves an O or H by over 1.5 Å to another site, or changes what an H is bonded to. It keeps any trapped electrons at every minimum and saddle on its way, and in r²SCAN has a barrier back of at least 0.15 eV. Its barrier is r²SCAN's highest saddle over the start, with no zero-point energy or correction for images. Where it has several, those within 0.1 eV of that one were tested too, and some lower ones, as where its prefactor is large. Its rate adds the waiting time over any of them that lengthens the wait by a quarter or more in some method. An untested one may still be the slowest. A rate is along that one way, and counts no time in any minimum but the start. A hop's end may fall further. A single hop may be undone, so these aren't the activation energies of diffusion. Climbing-image nudged elastic bands (NEBs) ran towards the likeliest neighbouring minima. A saddle was sought at each hump, and any that converged was relaxed down both sides, until saddles, or NEBs with no hump, joined the two ends, or a few rounds had run. The lowest hops found are given, with each sort of end in turn. Rates are from harmonic transition-state theory with quantum modes and no thermal expansion, times Skodje and Truhlar's tunnelling factor for a parabolic barrier. A prefactor is one saddle's rate divided by exp(−barrier/kT), so it includes the zero-point energy, which the barrier leaves out. Every method's rate has r²SCAN's prefactor, in which any other mode within 15 cm⁻¹ of zero counts as 15. The modes are the whole cell's, at the lower cutoff. Structures and charges are r²SCAN's. A metal counts as bonded to O and to H within 2.6 and 2.35 Å for Sn and 2.5 and 2.25 Å for Zn. A bond to O is broken or made if it passes that by 0.15 Å on both sides. Coordinates are in Å from the O, the vacant site, the H or the middle of two H.", "film's_making": "The film is modelled by 6 cubic and periodic cells of 152 atoms, with no surface and no hydrogen of their own. They're fully oxidised (Sn at +4, Zn at +2), so no cation dopes them, and they have no carriers. A learned potential cooled each from a melt, at 30 K/ps from 1,900 to 700 K, at no pressure. Its cations began mixed at random, and cells so small can't show whether they would separate. r²SCAN relaxed the cells to zero pressure, though a cube keeps a shear stress, mostly of 1 to 2 GPa, and aged them: it put a vacancy (neutral, and +2) or a proton at each O, or a hydride beside each metal atom, relaxed, undid that and relaxed again, and kept forms that were over 0.04 eV lower with no O–O or metal–metal bond. A wider search can still find lower ones. A sputtered or ALD film isn't made so, and its structure may differ.", "known_errors": "A random sample of defects was repeated, across some tens of amorphous oxides of In or Sn with various other cations. At the same structures, 55 r²SCAN barriers differed in VASP by 0.04 eV (root mean square; 5% of their mean). Against the RPA at the same structures, 227 barriers differed by 14% of their mean in r²SCAN, 8% in HSE06, 7% in DD-PBE0 and 18% in HISS (root mean squares). On average r²SCAN's were 7% lower, and HISS's 7% higher. The following tests are of the same methods in amorphous In–Ga–Zn oxides, and not in this film. At 34 sites r²SCAN's search was repeated with twice the effort and another seed. Of their 50 lowest barriers, 37 stayed within 0.05 eV. The rest moved by a median of 24%, and three several-fold, mostly as the defect began in another form. At the full cutoff and with opposite finite differences, 12 hops' r²SCAN prefactors moved by 0.08 of a decade (root mean square; 20%), but the harmonic approximation itself wasn't tested. Converged again in cells eight times as large, in r²SCAN at the lower cutoff, 61 barriers moved by 0.10 eV (root mean square; 12% of their mean), and most where the defect rearranges the film widely. Nine more had saddles whose filled level lay over r²SCAN's conduction edge or within 0.3 eV of it, and at least four of those ionised. Even with their electrons kept at the defect, the nine fell by 25% on average (17% in HSE06 at those structures), and two by over 75%. ", "lab_check": "Nothing that this method gives for defects in this film has been checked against measurements. Against six measured amorphous oxides with Sn or Mg, HSE06's gaps were on average 31% too narrow, and HISS's and DD-PBE0's 12 and 15% off (root mean squares). What follows is of the same method in oxides of In, Ga and Zn alone. We found no measured barrier or rate that is known to be this defect's, so these values are unchecked. Models of films' anneals and transistors' drift that were built on like calculations have missed their tests against measurements.", "cell": {"atoms": "Sn38 Zn19 O95", "side_Å": 12.23, "film's_density_g/cm³": 6.33}, "site": "cell 4, site 99 (Sn3), an O that was chosen at random, apart from its cell's others", "charges": [{"charge": "+2", "start": {"vacant_O_site_in_the_perfect_film": {"its_metals_(and_how_many_O_each_has)": "Sn at 1.98 Å (5 O), Sn at 2.07 Å (6 O), Sn at 2.10 Å (6 O)", "Bader_charge_e": -1.31, "electron's_potential_energy_over_the_mean_at_O_eV": -0.01}}, "search": "12 relaxations at neighbouring places, 29 NEBs and 29 saddles", "hops": [{"hop": "the vacancy moves", "saddles_on_the_way": 4, "at_the_highest": "a rearrangement on the way", "film's_change": {"furthest_move": "O by 1.65 Å", "move_over_0.5_Å": "12 O, 3 Sn and 4 Zn", "bonds_broken": "5 Sn–O and 3 Zn–O", "bonds_made": "8 Sn–O and 4 Zn–O"}, "saddle": {"its_unstable_mode_moves_most": "Sn", "moving_O's_metals": "Sn at 2.05 Å (5 O), Zn at 2.07 Å (5 O), Sn at 2.15 Å (6 O)", "atoms_within_3.5_Å_of_the_moving_O_xyz": "O 0.00 0.00 0.00; Sn -2.02 -0.17 -0.28; Zn 0.81 -1.90 -0.02; Sn 0.82 1.67 1.07; O 2.23 -1.10 1.03; O -1.08 1.78 1.83; O -1.84 0.76 -1.99; O -0.15 2.87 -0.30; O 1.58 -1.64 -1.88; O -2.55 -0.62 1.58; Sn 1.98 0.16 -2.35; O -0.02 -1.20 2.92; O 2.70 1.64 0.36; O -2.46 -2.08 -0.71; Zn -1.45 0.08 3.11", "imaginary_wavenumber_cm⁻¹": 59}, "end": {"metals_about_the_emptied_site": "Sn2Zn"}, "end_over_the_start_eV": {"r²SCAN": 0.48, "HSE06": 0.58, "DD-PBE0": 0.6, "HISS": 0.83, "HSE06, relaxed": 0.48}, "barrier_eV": {"r²SCAN": 0.79, "HSE06": 0.89, "DD-PBE0": 0.9, "HISS": 1.07, "HSE06, relaxed": 0.88}, "barrier's_range_across_methods": {"eV": 0.28, "percent_of_their_mean": 31}, "zero-point_change_eV": -0.03, "other_saddles_that_slow_it": [{"over_r²SCAN's_highest_eV": {"r²SCAN": -0.08, "HSE06": -0.02, "DD-PBE0": -0.01, "HISS": 0.1}, "imaginary_wavenumber_cm⁻¹": 75, "zero-point_change_eV": -0.06, "prefactor_THz": {"100 °C": 260.0, "250 °C": 220.0, "400 °C": 200.0}}], "rates": {"100 °C": {"prefactor_THz": 55.0, "log10_of_the_rate_per_second": {"r²SCAN": 3.1, "HSE06": 1.7, "DD-PBE0": 1.5, "HISS": -1.5, "HSE06, relaxed": 1.8}, "range_in_decades": 4.6}, "250 °C": {"prefactor_THz": 52.0, "log10_of_the_rate_per_second": {"r²SCAN": 6.1, "HSE06": 5.1, "DD-PBE0": 4.9, "HISS": 2.9, "HSE06, relaxed": 5.1}, "range_in_decades": 3.2}, "400 °C": {"prefactor_THz": 50.0, "log10_of_the_rate_per_second": {"r²SCAN": 7.8, "HSE06": 7.0, "DD-PBE0": 6.8, "HISS": 5.3, "HSE06, relaxed": 7.0}, "range_in_decades": 2.5}}, "notes": ["Its rates count the other saddle given too, while the barrier and the prefactor beside them are those of r²SCAN's highest alone. A height over it is from single points at both saddles, as the search left them, with spin tested only at a narrow gap. Relaxed HSE06 takes HSE06's."]}, {"hop": "the vacancy moves", "saddles_on_the_way": 5, "film's_change": {"furthest_move": "O by 2.36 Å", "move_over_0.5_Å": "9 O, 2 Sn and 1 Zn", "bonds_broken": "6 Sn–O and 2 Zn–O", "bonds_made": "7 Sn–O and 3 Zn–O"}, "saddle": {"its_unstable_mode_moves_most": "O", "moving_O's_metals": "Sn at 2.02 Å (6 O), Sn at 2.26 Å (6 O), Sn at 2.52 Å (6 O)", "atoms_within_3.5_Å_of_the_moving_O_xyz": "O 0.00 0.00 0.00; Sn 1.16 -0.35 1.61; Sn -0.12 2.24 0.28; Sn 0.64 -2.02 -1.36; O 1.86 1.86 -0.51; O 0.67 1.65 2.00; Zn -1.42 0.52 -2.22; O 0.03 -0.64 -2.66; O 1.47 -2.37 0.59; O -1.06 2.41 -1.46; O -0.01 -1.60 2.59; O -0.87 -2.91 -0.41; O -3.02 -0.45 -1.28; Sn 3.14 0.43 -1.31; O 2.60 -1.49 -1.72; Sn -3.42 -0.06 0.64; O 3.43 -0.30 0.60", "imaginary_wavenumber_cm⁻¹": 89}, "end": {"metals_about_the_emptied_site": "Sn3"}, "end_over_the_start_eV": {"r²SCAN": 0.92, "HSE06": 0.87, "DD-PBE0": 0.88, "HISS": 0.95, "HSE06, relaxed": 0.86}, "barrier_eV": {"r²SCAN": 1.31, "HSE06": 1.38, "DD-PBE0": 1.4, "HISS": 1.6, "HSE06, relaxed": 1.34}, "barrier's_range_across_methods": {"eV": 0.29, "percent_of_their_mean": 20}, "zero-point_change_eV": -0.03, "rates": {"100 °C": {"prefactor_THz": 15.0, "log10_of_the_rate_per_second": {"r²SCAN": -4.6, "HSE06": -5.5, "DD-PBE0": -5.7, "HISS": -8.4, "HSE06, relaxed": -5.0}, "range_in_decades": 3.9}, "250 °C": {"prefactor_THz": 14.0, "log10_of_the_rate_per_second": {"r²SCAN": 0.5, "HSE06": -0.1, "DD-PBE0": -0.3, "HISS": -2.3, "HSE06, relaxed": 0.2}, "range_in_decades": 2.8}, "400 °C": {"prefactor_THz": 14.0, "log10_of_the_rate_per_second": {"r²SCAN": 3.3, "HSE06": 2.8, "DD-PBE0": 2.7, "HISS": 1.2, "HSE06, relaxed": 3.1}, "range_in_decades": 2.1}}}], "notes": ["1 of the lowest hops didn't hold at the full cutoff."]}, {"charge": "0", "start": {"vacant_O_site_in_the_perfect_film,_which_isn't_the_chosen_one": {"its_metals_(and_how_many_O_each_has)": "Sn at 2.01 Å (5 O), Zn at 2.04 Å (5 O), Sn at 2.06 Å (6 O)", "Bader_charge_e": -1.25, "electron's_potential_energy_over_the_mean_at_O_eV": 0.22}, "trapped_electrons": {"of_the_highest_filled_level": "Sn with 3 O has 35% (and gains 1.01 e)"}}, "search": "20 relaxations at neighbouring places, 23 NEBs and 20 saddles", "ionising": "It can give electrons to the conduction band. In r²SCAN the lowest such way found has its top 0.66 eV over the start. That is only an upper bound, and has no rate, since the band lies well over its true edge at this k-point. That way is lower than any hop that was found at this charge, so in r²SCAN it would probably ionise first.", "hops": [{"hop": "the vacancy moves", "saddles_on_the_way": 1, "film's_change": {"furthest_move": "O by 2.19 Å", "move_over_0.5_Å": "4 O and 1 Sn", "bonds_broken": "6 Sn–O and 2 Zn–O", "bonds_made": "5 Sn–O and 2 Zn–O"}, "saddle": {"its_unstable_mode_moves_most": "O", "moving_O's_metals": "Sn at 2.09 Å (6 O), Sn at 2.21 Å (4 O)", "atoms_within_3.5_Å_of_the_moving_O_xyz": "O 0.00 0.00 0.00; Sn -1.77 0.87 -0.70; Sn 0.74 1.24 1.67; O 2.44 0.41 0.97; O -0.57 2.61 -0.22; Zn -1.56 -2.02 0.96; O -2.01 -1.02 -1.58; Sn 2.53 0.12 -1.12; Zn 1.34 -2.41 0.66; Sn -0.21 -1.83 -2.24; O -2.88 -0.32 0.64; O -0.32 -2.97 -0.47; O -0.12 -2.35 2.14; O 0.17 0.05 -3.21; O 2.19 2.09 -1.12; O 2.62 -1.87 -0.68", "imaginary_wavenumber_cm⁻¹": 198}, "end": {"trapped_electrons": {"of_the_highest_filled_level": "Sn with 5 O has 18% (and gains 0.63 e), Sn with 5 O has 13% (and gains 0.47 e)", "closest_of_those_metals": "Sn–Sn at 3.03 Å, against 3.44 in the perfect film"}, "metals_about_the_emptied_site": "Sn2Zn"}, "end_over_the_start_eV": {"r²SCAN": 0.55, "HSE06": 0.49, "DD-PBE0": 0.5, "HISS": 0.41, "HSE06, relaxed": 0.47}, "barrier_eV": {"r²SCAN": 1.37, "HSE06": 1.67, "DD-PBE0": 1.79, "HISS": 2.31, "HSE06, relaxed": 1.66}, "barrier's_range_across_methods": {"eV": 0.94, "percent_of_their_mean": 53}, "zero-point_change_eV": -0.09, "rates": {"100 °C": {"prefactor_THz": 820.0, "log10_of_the_rate_per_second": {"DD-PBE0": -9.2}}, "250 °C": {"prefactor_THz": 560.0, "log10_of_the_rate_per_second": {"DD-PBE0": -2.5}}, "400 °C": {"prefactor_THz": 480.0, "log10_of_the_rate_per_second": {"DD-PBE0": 1.3}}}, "notes": ["At the saddle, in r²SCAN, HSE06, HISS and relaxed HSE06, the highest filled level lies over the conduction edge or within 0.3 eV of it, so in a larger cell the band may take its electrons.", "At the saddle, the program warns of gap_may_close in HSE06, DD-PBE0 and relaxed HSE06."]}, {"hop": "the vacancy moves", "saddles_on_the_way": 1, "film's_change": {"furthest_move": "O by 1.96 Å", "move_over_0.5_Å": "7 O, 2 Sn and 1 Zn", "bonds_broken": "7 Sn–O and 2 Zn–O", "bonds_made": "6 Sn–O and 3 Zn–O"}, "saddle": {"its_unstable_mode_moves_most": "O", "moving_O's_metals": "Zn at 2.07 Å (4 O), Sn at 2.16 Å (5 O), Sn at 2.47 Å (5 O)", "atoms_within_3.5_Å_of_the_moving_O_xyz": "O 0.00 0.00 0.00; Zn -0.35 2.03 0.12; Sn -2.06 -0.35 -0.55; Sn 2.27 0.30 -0.91; Sn -0.82 -0.49 2.57; O -2.29 1.59 -0.11; O -1.36 -1.10 -2.25; O 2.70 -0.34 1.05; O 0.43 2.18 1.91; Zn 1.97 -2.13 1.11; O 0.39 -2.14 2.32; O 2.51 2.11 0.04; O 1.35 1.14 -2.82; O -2.65 -1.97 0.37; O -1.39 1.54 -2.67; O -1.91 1.35 2.59", "imaginary_wavenumber_cm⁻¹": 268}, "end": {"trapped_electrons": {"of_the_highest_filled_level": "Sn with 4 O has 24% (and gains 0.75 e), Sn with 4 O has 9% (and gains 0.33 e)", "closest_of_those_metals": "Sn–Sn at 3.12 Å, against 3.46 in the perfect film"}, "metals_about_the_emptied_site": "Sn2Zn"}, "end_over_the_start_eV": {"r²SCAN": 0.63, "HSE06": 0.62, "DD-PBE0": 0.63, "HISS": 0.57, "HSE06, relaxed": 0.63}, "barrier_eV": {"r²SCAN": 1.46, "HSE06": 1.77, "DD-PBE0": 1.87, "HISS": 2.3, "HSE06, relaxed": 1.76}, "barrier's_range_across_methods": {"eV": 0.84, "percent_of_their_mean": 46}, "zero-point_change_eV": -0.08, "rates": {"100 °C": {"prefactor_THz": 680.0, "log10_of_the_rate_per_second": {"DD-PBE0": -10.4, "HISS": -16.2, "HSE06, relaxed": -9.0}, "range_in_decades": 7.3}, "250 °C": {"prefactor_THz": 510.0, "log10_of_the_rate_per_second": {"DD-PBE0": -3.3, "HISS": -7.4, "HSE06, relaxed": -2.3}, "range_in_decades": 5.2}, "400 °C": {"prefactor_THz": 460.0, "log10_of_the_rate_per_second": {"DD-PBE0": 0.7, "HISS": -2.6, "HSE06, relaxed": 1.5}, "range_in_decades": 4.0}}, "notes": ["At the saddle, in r²SCAN and HSE06, the highest filled level lies over the conduction edge or within 0.3 eV of it, so in a larger cell the band may take its electrons.", "At the saddle, in HISS, two electrons are unpaired, though the structure was found without spin."]}], "notes": ["The search went on past any minimum in which its electrons stayed on the same two metals, or in the same lone pair of a Sn, Sb or Ge, and counted that as its own site."]}], "note_on_the_runs": "A run of rough relaxations has up to four, with the time of all and the steps of the longest.", "run_times": ["rough r²SCAN relaxations of a search, in our DFT code, 10 runs (151 atoms): 95 to 890 s each on 4 vCPUs (AMD EPYC, AMD EPYC 9755, Intel Xeon).", "rough r²SCAN bands, with their saddles and descents, in our DFT code, 52 runs (151 atoms): 205 to 3,104 s each on 4 vCPUs (AMD EPYC, AMD EPYC 9755, Intel Xeon).", "r²SCAN saddle search and single point, in our DFT code, 7 runs (151 atoms): 191 to 401 s each on 8 vCPUs (AMD EPYC, AMD EPYC 9755, Intel Xeon).", "single points in HSE06, DD-PBE0, HISS, with the search for lower states, in our DFT code, 9 runs (151 atoms): 34 to 202 s each on one H100.", "HSE06 saddle search and single point, in our DFT code, 4 runs (151 atoms): 27 to 42 s each on one H100.", "r²SCAN relaxation and single point, in our DFT code, 5 runs (151 atoms): 133 to 342 s each on 8 vCPUs (AMD EPYC, AMD EPYC 9755, Intel Xeon).", "HSE06 relaxation and single point, in our DFT code, 5 runs (151 atoms): 20 to 32 s each on one H100.", "the whole cell's rough r²SCAN force constants, by finite differences, in our DFT code, 9 runs (151 atoms): 120 to 194 s each on one H100.", "single points in r²SCAN, HSE06, DD-PBE0, HISS, with the search for lower states, in our DFT code, 3 runs (151 atoms): 38 to 51 s each on one H100."]}